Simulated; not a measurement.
{"formula": "VPd5Pt6", "space_group": "Cmmm", "property": "magnetic ground state among collinear orders", "method": {"name": "r²SCAN", "program": "dft", "known_error": "On metals of V to Ni other than oxides and halides in our tests, it told rightly whether a magnet has a net moment or is an antiferromagnet in 82 of 96, made strong magnets' net moments 14% too large on average, and gave moments to 13 of 22 that have no magnetic order. Its competing phases and elements may have used any of our builds. Put on one zero, their energies agreed within 0.13 meV per atom in nine of ten, but about one magnetic run in fifty ended in another state."}, "notes": ["The values leave out spin–orbit coupling."], "structure": {"cell": {"a": 3.866, "b": 11.727, "c": 7.86}, "sites": [["V", "2a", 0, 0, 0], ["Pd", "2d", 0, 0, 0.5], ["Pd", "4i", 0, 0.3361, 0], ["Pd", "4j", 0, 0.3346, 0.5], ["Pt", "4l", 0, 0.5, 0.2366], ["Pt", "8n", 0, 0.1644, 0.2453]], "relaxed_in": "r²SCAN", "starting_structure": "a guess, made by putting other elements into another crystal's structure, and relaxing or resizing it with learned potentials"}, "values": {"magnetic_order": "none", "kind_of_order_is_decided_in_this_method": true, "net_moment_μB_per_formula_unit": 0.0}, "ground_state": {"method": "r²SCAN", "program": "dft", "energy_above_hull_meV_per_atom": 0}, "notes_on_the_results": {"notes": ["No lower state came from starting with parallel or opposed spins."]}}